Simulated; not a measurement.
{"material": "P6₃/mmc AlTi₄N₃(0001) on Cmcm BaZnOS(010)", "family": "metals on semiconductors and insulators", "design": {"substrate": "BaZnOS", "film": "AlTi4N3", "fit": 1}, "method": "One abrupt interface between two stoichiometric slabs in vacuum, at 0 K, with the film strained to the substrate. Indices are on the axes of each space group's standard setting. Each crystal was relaxed beforehand in r²SCAN+rVV10 in VASP. The learned potential PET-MAD ranked its faces and endings, and with D3 chose the arrangement, and but for magnetic metals and some other magnets set the film's thinning and inner displacements and each slab's far face, which DFT holds as they are. r²SCAN+rVV10 in our DFT code (PAW, 480 eV, dipole correction) relaxed up to 6 Å on each side of the interface, and the same atoms of each slab alone, for up to three pairs of endings. The values are those of the pair with the highest work of separation less the cost of its two cuts, which is the potential's less what the bare slabs gain in DFT. Band edges are those of the unstrained bulk crystals in HSE06, plus any spin–orbit shift from r²SCAN in VASP, lined up by the atoms' potentials in each slab's middle, and followed to the interface along any field there.", "check_against_measurements": {"summary": "The barriers were compared with published measurements on 249 pairs, whatever face was measured and with a pair's two barriers related by its measured gap, and were 0.45 eV off for electrons and 0.53 for holes (root mean square), with the largest misses on wide gaps. Their differences between two substrates under one metal beat predicting none, though for electrons only narrowly without the gaps of over 5 eV, but those between two metals on one substrate didn't: they were 0.44 eV off against 0.38, though 70% of those measured at 0.2 eV or more had the right sign. The works were compared with those of 62 pairs, mostly from liquid drops on ceramics or glass and then raised by 28% (the median by which the solid metals' calculated surface energies exceed their liquids' measured surface tensions), and were 0.76 J/m² too high on average, most of all on nitrides, SiC and diamond, and their differences were worse than predicting none (1.04 against 0.54 J/m²). The dipole is unchecked. Where two metals' barriers were calculated to differ by 0.65 eV or more, the measured difference was typically a third of that, so a ranking of metals is the calculation's, and may not hold in real contacts. The 25 electron barriers that were calculated at 0.6 eV or less, with 1.5 eV or more for holes, were 0.5 eV too low on average. About a fifth of the library was added after this comparison: most of its magnets, ordered alloys and semimetals, every crystal of over 24 atoms, and those with Pr, Nd or a noble gas. Eleven electron barriers with those metals, seven of them Cr's, were then 0.77 eV off, or 0.43 without Cr on BN, which was 2.2 eV too low. Three more were stopped unfinished.", "properties": {"electron barrier": {"bar": "missed, with an error in a change of substrate of 0.63 eV, against a bar of 0.40 and 1.31 for predicting no change", "least_change_taken_as_resolved": "0.65 eV"}, "hole barrier": {"bar": "missed, with an error in a change of substrate of 0.80 eV, against a bar of 0.40 and 1.71 for predicting no change", "least_change_taken_as_resolved": "0.8 eV"}}, "failed": {"a barrier's change between two metals on one substrate": "an error of 0.44 eV, against a bar of 0.40 and 0.38 for predicting no change", "work of separation": "an error in a change of 1.04 J/m², against a bar of 0.45 and 0.54 for predicting no change"}}, "known_limit": "Against measurements of liquid metals on crystals with a gap, this method's works of separation did worse than predicting no change. They are those of ideal, clean faces, and can be many times the measured ones, above all on diamond, SiC and nitrides. Our DFT code often warns that a k-mesh, which is shifted off Γ, lacks the crystal's symmetry. For 107 bulk crystals with that warning, the HSE06 gaps were within 0.1 eV of VASP's. Its effect on the slabs is untested.", "warnings": ["Nothing tests how far the two crystals would react in time, or whether this interface could be grown. Other faces, endings or oxygen contents can give very different values."], "caution": "Some of these results are doubtful; see the notes after them.", "substrate": {"formula": "BaZnOS", "space_group": "Cmcm", "lattice_lengths_A": [3.932, 12.838, 6.094], "face": "(010)", "cells_in_the_ending": 1, "outer_planes_before_relaxing": "S, BaZn at 1.2 Å, O₂ at 2.5 Å", "on_the_relaxed_bare_face": "each element's outermost atom lies at a depth of 0.0 Å for S, 1.2 Å for Zn, 1.2 Å for Ba and 2.5 Å for O", "hse06_gap_eV": 3.38, "r2scan_rvv10_gap_without_spin_orbit_coupling_eV": 2.62, "spin_orbit_coupling_included": true, "bare_ionisation_energy_eV": 6.26, "bare_electron_affinity_eV": 2.88}, "film": {"formula": "AlTi4N3", "space_group": "P6_3/mmc", "lattice_lengths_A": [2.978, 2.978, 23.392], "face": "(0001)", "cells_in_the_ending": 1, "outer_planes_before_relaxing": "Ti, N at 1.2 Å, Ti at 2.4 Å", "on_the_relaxed_bare_face": "each element's outermost atom lies at a depth of 0.0 Å for Ti, 1.1 Å for N and 9.3 Å for Al", "note": "The lattice lengths are the unstrained crystal's, and the bare levels the strained film's.", "bare_work_function_eV": 4.88}, "fit": "12 cells of AlTi₄N₃(0001) on 4 of BaZnOS(010), with [11-20] along [001], in 95.9 Å² and 192 atoms; the film is strained by +2.3% and +1.6% in the plane and −1.1% along its normal", "values": {"electron_barrier_eV": 0.62, "hole_barrier_eV": 2.76, "work_of_separation_J_per_m2": 1.82, "shortest_distance_across_A": 2.42, "interface_dipole_eV": 1.38}, "standard_errors": {}, "definitions": {"electron_barrier_eV": "The substrate's conduction edge less the Fermi level.", "hole_barrier_eV": "The Fermi level less the substrate's valence edge.", "work_of_separation_J_per_m2": "The energy to part the interface into two relaxed slabs, with the film still strained.", "shortest_distance_across_A": "The shortest distance between an atom of the substrate and one of the film.", "interface_dipole_eV": "How far joining raises the film's levels against the substrate's, from where a common vacuum level puts them."}, "search": ["the learned potential PET-MAD, with D3's dispersion, relaxed 32 placings of 2 pairs of endings, and has a work of separation of 1.95 J/m² for this one", "BaZnOS ends, before relaxing and in one cell of its face, in S, BaZn at 1.2 Å, O₂ at 2.5 Å", "AlTi₄N₃ ends, before relaxing and in one cell of its face, in Ti, N at 1.2 Å, Ti at 2.4 Å"], "other_endings": ["in the same DFT with AlTi₄N₃ ending in Al, Ti at 2.2 Å, which ranks 1.04 J/m² behind: electron barrier 0.38 eV, hole barrier 3.00 eV, dipole +0.76 eV and work of separation 0.78 J/m², with a bare work function of 4.03 eV for AlTi₄N₃ and Al–S nearest across (its joined cell's furthest atom, of S, moved 0.24 Å)"], "bonding": "shortest distance across 2.42 Å (Ti–S, the film's atom first); contacts within 1.17 times their covalent radii and 0.7 Å of both atoms' shortest: Ti–S 12.5 per nm² at 2.42–3.10 Å, Ti–Zn 4.2 per nm² at 2.79–3.17 Å, Ti–Ba 3.1 per nm² at 3.52–3.99 Å", "structure": {"cell_A": [[0.0, 6.094, 0.0], [-15.728, 0.0, 0.0], [0.0, 0.0, 43.2]], "symbols": "S Ba Zn O O Zn Ba S S Ba Zn O O Zn Ba S S Ba Zn O O Zn Ba S S Ba Zn O O Zn Ba S S Ba Zn O O Zn Ba S S Ba Zn O O Zn Ba S S Ba Zn O O Zn Ba S S Ba Zn O O Zn Ba S S Ba Zn O O Zn Ba S S Ba Zn O O Zn Ba S S Ba Zn O O Zn Ba S S Ba Zn O O Zn Ba S Al Ti N Ti N Ti N Ti Al Ti N Ti N Ti N Ti Al Ti N Ti N Ti N Ti Al Ti N Ti N Ti N Ti Al Ti N Ti N Ti N Ti Al Ti N Ti N Ti N Ti Al Ti N Ti N Ti N Ti Al Ti N Ti N Ti N Ti Al Ti N Ti N Ti N Ti Al Ti N Ti N Ti N Ti Al Ti N Ti N Ti N Ti Al Ti N Ti N Ti N Ti", "substrate_atoms": 96, "positions_from_the_learned_potential_A": [[-9.83, 1.52, 7.05], [-9.83, 4.57, 8.22], [-11.8, 1.52, 8.22], [-11.8, 3.07, 9.51], [-11.8, 6.06, 9.5], [-7.86, 4.57, 10.8], [-9.83, 1.53, 10.86], [-9.83, 4.57, 12.0], [-11.8, 1.52, 13.45], [-11.8, 4.57, 14.56], [-9.83, 1.52, 14.67], [-9.83, 3.05, 15.93], [-9.83, 0.0, 15.93], [-9.83, 4.57, 17.2], [-7.86, 1.52, 17.3], [-11.8, 4.57, 18.41], [-9.82, 1.53, 19.89], [-9.84, 4.57, 20.87], [-11.77, 1.45, 21.1], [-11.72, 3.0, 22.35], [-11.72, 6.0, 22.44], [-7.79, 4.78, 23.56], [-9.84, 1.43, 23.63], [-9.59, 4.23, 24.98], [-5.9, 1.52, 7.05], [-5.9, 4.57, 8.22], [-7.87, 1.52, 8.22], [-7.87, 3.07, 9.51], [-7.87, 6.06, 9.5], [-3.93, 4.57, 10.8], [-5.89, 1.53, 10.86], [-5.9, 4.57, 12.0], [-7.86, 1.52, 13.45], [-7.86, 4.57, 14.56], [-5.9, 1.52, 14.67], [-5.9, 3.05, 15.93], [-5.9, 0.0, 15.93], [-5.9, 4.57, 17.2], [-3.93, 1.52, 17.3], [-7.86, 4.57, 18.41], [-5.92, 1.69, 19.82], [-5.9, 4.8, 20.81], [-7.84, 1.68, 21.08], [-7.8, 3.27, 22.3], [-7.85, 0.18, 22.36], [-4.09, 4.92, 23.5], [-5.9, 2.0, 23.66], [-5.95, 5.37, 25.02], [-1.97, 1.52, 7.05], [-1.96, 4.57, 8.22], [-3.93, 1.52, 8.22], [-3.94, 3.07, 9.51], [-3.93, 6.06, 9.5], [-0.0, 4.57, 10.8], [-1.96, 1.53, 10.86], [-1.97, 4.57, 12.0], [-3.93, 1.52, 13.45], [-3.93, 4.57, 14.56], [-1.97, 1.52, 14.67], [-1.97, 3.05, 15.93], [-1.97, 0.0, 15.93], [-1.97, 4.57, 17.2], [-0.0, 1.52, 17.3], [-3.93, 4.57, 18.41], [-1.95, 1.51, 19.93], [-1.83, 4.59, 21.06], [-3.97, 1.76, 21.02], [-4.05, 3.39, 22.23], [-4.01, 0.32, 22.37], [-0.17, 5.51, 24.72], [-2.0, 1.73, 23.54], [-2.78, 4.06, 25.17], [-13.76, 1.52, 7.05], [-13.76, 4.57, 8.22], [-0.0, 1.52, 8.22], [-0.0, 3.07, 9.51], [-0.0, 6.06, 9.5], [-11.8, 4.57, 10.8], [-13.76, 1.53, 10.86], [-13.76, 4.57, 12.0], [-15.73, 1.52, 13.45], [-15.73, 4.57, 14.56], [-13.76, 1.52, 14.67], [-13.76, 3.05, 15.93], [-13.76, 0.0, 15.93], [-13.76, 4.57, 17.2], [-11.8, 1.52, 17.3], [-15.73, 4.57, 18.41], [-13.76, 1.37, 19.97], [-13.86, 4.43, 21.15], [-15.72, 1.44, 21.19], [-15.73, 3.0, 22.3], [-0.08, 6.07, 22.71], [-11.62, 4.47, 23.64], [-13.72, 1.46, 23.63], [-13.44, 4.19, 25.06], [-7.15, 5.63, 36.15], [-6.29, 1.06, 33.94], [-8.04, 1.06, 32.81], [-7.16, 5.63, 31.63], [-6.29, 1.05, 30.41], [-8.06, 1.04, 29.16], [-7.18, 5.6, 27.99], [-6.33, 1.01, 26.89], [-9.77, 1.06, 36.15], [-8.91, 2.58, 33.94], [-10.66, 2.58, 32.81], [-9.79, 1.06, 31.63], [-8.91, 2.58, 30.41], [-10.66, 2.62, 29.17], [-9.82, 1.08, 28.01], [-8.9, 2.59, 26.83], [-7.15, 2.58, 36.15], [-6.29, 4.11, 33.94], [-8.04, 4.11, 32.81], [-7.16, 2.58, 31.63], [-6.29, 4.1, 30.41], [-8.05, 4.1, 29.17], [-7.18, 2.54, 28.03], [-6.3, 4.02, 26.95], [-9.77, 4.11, 36.15], [-8.91, 5.63, 33.94], [-10.66, 5.63, 32.81], [-9.79, 4.11, 31.63], [-8.92, 5.62, 30.41], [-10.67, 5.62, 29.18], [-9.79, 4.12, 28.0], [-8.95, 5.66, 26.87], [-12.39, 5.63, 36.15], [-11.53, 1.06, 33.94], [-13.28, 1.06, 32.81], [-12.41, 5.63, 31.63], [-11.53, 1.07, 30.41], [-13.3, 1.08, 29.17], [-12.39, 5.66, 27.97], [-11.53, 1.1, 26.94], [-15.01, 1.06, 36.15], [-14.15, 2.58, 33.94], [-0.17, 2.58, 32.81], [-15.03, 1.06, 31.63], [-14.15, 2.59, 30.4], [-0.17, 2.59, 29.16], [-15.02, 1.07, 28.01], [-14.14, 2.63, 26.87], [-12.39, 2.58, 36.15], [-11.53, 4.11, 33.94], [-13.28, 4.11, 32.81], [-12.41, 2.58, 31.63], [-11.53, 4.11, 30.41], [-13.26, 4.12, 29.15], [-12.39, 2.6, 27.97], [-11.51, 4.14, 26.79], [-15.01, 4.11, 36.15], [-14.15, 5.63, 33.94], [-0.17, 5.63, 32.81], [-15.03, 4.11, 31.63], [-14.15, 5.63, 30.4], [-0.18, 5.63, 29.17], [-15.02, 4.13, 27.98], [-14.15, 5.66, 26.87], [-1.91, 5.63, 36.15], [-1.04, 1.06, 33.94], [-2.79, 1.06, 32.81], [-1.92, 5.63, 31.63], [-1.04, 1.06, 30.4], [-2.8, 1.04, 29.14], [-1.92, 5.63, 27.96], [-0.99, 1.04, 26.9], [-4.53, 1.06, 36.15], [-3.67, 2.58, 33.94], [-5.41, 2.58, 32.81], [-4.54, 1.06, 31.63], [-3.66, 2.58, 30.41], [-5.41, 2.55, 29.17], [-4.56, 1.04, 27.99], [-3.67, 2.55, 26.89], [-1.91, 2.58, 36.15], [-1.04, 4.11, 33.94], [-2.79, 4.11, 32.81], [-1.92, 2.58, 31.63], [-1.05, 4.11, 30.41], [-2.8, 4.11, 29.16], [-1.92, 2.56, 27.99], [-1.07, 4.1, 26.89], [-4.53, 4.11, 36.15], [-3.67, 5.63, 33.94], [-5.41, 5.63, 32.81], [-4.54, 4.11, 31.63], [-3.67, 5.62, 30.4], [-5.42, 5.62, 29.17], [-4.54, 4.09, 27.98], [-3.68, 5.62, 26.84]], "relaxed_positions_A": [[-9.83, 1.52, 7.05], [-9.83, 4.57, 8.22], [-11.8, 1.52, 8.22], [-11.8, 3.07, 9.51], [-11.8, 6.06, 9.5], [-7.86, 4.57, 10.8], [-9.83, 1.53, 10.86], [-9.83, 4.57, 12.0], [-11.8, 1.52, 13.45], [-11.8, 4.57, 14.56], [-9.83, 1.52, 14.67], [-9.83, 3.05, 15.93], [-9.83, 0.0, 15.93], [-9.83, 4.57, 17.2], [-7.86, 1.52, 17.3], [-11.8, 4.57, 18.41], [-9.83, 1.53, 19.84], [-9.84, 4.57, 20.91], [-11.75, 1.46, 21.11], [-11.7, 3.02, 22.35], [-11.69, 6.02, 22.45], [-7.82, 4.71, 23.53], [-9.76, 1.45, 23.64], [-9.61, 4.29, 24.97], [-5.9, 1.52, 7.05], [-5.9, 4.57, 8.22], [-7.87, 1.52, 8.22], [-7.87, 3.07, 9.51], [-7.87, 6.06, 9.5], [-3.93, 4.57, 10.8], [-5.89, 1.53, 10.86], [-5.9, 4.57, 12.0], [-7.86, 1.52, 13.45], [-7.86, 4.57, 14.56], [-5.9, 1.52, 14.67], [-5.9, 3.05, 15.93], [-5.9, 0.0, 15.93], [-5.9, 4.57, 17.2], [-3.93, 1.52, 17.3], [-7.86, 4.57, 18.41], [-5.89, 1.66, 19.82], [-5.89, 4.76, 20.84], [-7.85, 1.63, 21.04], [-7.82, 3.19, 22.28], [-7.9, 0.09, 22.26], [-4.11, 4.91, 23.53], [-5.83, 1.94, 23.59], [-6.02, 5.26, 24.89], [-1.97, 1.52, 7.05], [-1.96, 4.57, 8.22], [-3.93, 1.52, 8.22], [-3.94, 3.07, 9.51], [-3.93, 6.06, 9.5], [-0.0, 4.57, 10.8], [-1.96, 1.53, 10.86], [-1.97, 4.57, 12.0], [-3.93, 1.52, 13.45], [-3.93, 4.57, 14.56], [-1.97, 1.52, 14.67], [-1.97, 3.05, 15.93], [-1.97, 0.0, 15.93], [-1.97, 4.57, 17.2], [0.0, 1.52, 17.3], [-3.93, 4.57, 18.41], [-1.93, 1.52, 19.88], [-1.84, 4.61, 21.1], [-3.91, 1.74, 21.02], [-3.99, 3.36, 22.22], [-3.9, 0.28, 22.34], [-0.1, 5.39, 24.65], [-1.93, 1.73, 23.59], [-2.82, 4.1, 25.19], [-13.76, 1.52, 7.05], [-13.76, 4.57, 8.22], [-0.0, 1.52, 8.22], [-0.0, 3.07, 9.51], [-0.0, 6.06, 9.5], [-11.8, 4.57, 10.8], [-13.76, 1.53, 10.86], [-13.76, 4.57, 12.0], [-15.73, 1.52, 13.45], [-15.73, 4.57, 14.56], [-13.76, 1.52, 14.67], [-13.76, 3.05, 15.93], [-13.76, 0.0, 15.93], [-13.76, 4.57, 17.2], [-11.8, 1.52, 17.3], [-15.73, 4.57, 18.41], [-13.74, 1.37, 19.95], [-13.83, 4.45, 21.18], [-15.71, 1.47, 21.16], [-15.7, 3.01, 22.28], [-0.05, 6.07, 22.7], [-11.6, 4.48, 23.69], [-13.7, 1.49, 23.61], [-13.47, 4.24, 25.04], [-7.21, 5.64, 36.21], [-6.35, 1.07, 34.0], [-8.1, 1.07, 32.87], [-7.23, 5.64, 31.69], [-6.35, 1.06, 30.46], [-8.09, 1.06, 29.22], [-7.24, 5.61, 27.98], [-6.37, 1.04, 26.92], [-9.83, 1.07, 36.21], [-8.97, 2.59, 34.0], [-10.72, 2.59, 32.87], [-9.85, 1.07, 31.69], [-8.97, 2.59, 30.46], [-10.72, 2.61, 29.22], [-9.86, 1.09, 28.05], [-8.99, 2.6, 26.91], [-7.21, 2.6, 36.21], [-6.35, 4.12, 34.0], [-8.1, 4.12, 32.87], [-7.23, 2.59, 31.69], [-6.35, 4.11, 30.46], [-8.09, 4.12, 29.22], [-7.24, 2.56, 28.03], [-6.36, 4.04, 26.95], [-9.83, 4.12, 36.21], [-8.97, 5.64, 34.0], [-10.72, 5.64, 32.87], [-9.85, 4.12, 31.69], [-8.98, 5.64, 30.47], [-10.73, 5.65, 29.23], [-9.85, 4.13, 28.03], [-9.03, 5.68, 26.94], [-12.45, 5.64, 36.21], [-11.59, 1.07, 34.0], [-13.34, 1.07, 32.87], [-12.47, 5.64, 31.69], [-11.6, 1.08, 30.47], [-13.36, 1.08, 29.21], [-12.46, 5.65, 28.02], [-11.59, 1.1, 26.98], [-15.08, 1.07, 36.21], [-14.21, 2.59, 34.0], [-0.23, 2.59, 32.87], [-15.09, 1.07, 31.69], [-14.21, 2.6, 30.46], [-0.24, 2.6, 29.22], [-15.09, 1.08, 28.03], [-14.21, 2.62, 26.91], [-12.45, 2.6, 36.21], [-11.59, 4.12, 34.0], [-13.34, 4.12, 32.87], [-12.47, 2.59, 31.69], [-11.6, 4.12, 30.46], [-13.33, 4.14, 29.21], [-12.46, 2.63, 28.01], [-11.6, 4.14, 26.84], [-15.08, 4.12, 36.21], [-14.21, 5.64, 34.0], [-0.23, 5.64, 32.87], [-15.09, 4.12, 31.69], [-14.22, 5.65, 30.46], [-0.23, 5.63, 29.22], [-15.07, 4.13, 28.0], [-14.2, 5.68, 26.91], [-1.97, 5.64, 36.21], [-1.11, 1.07, 34.0], [-2.86, 1.07, 32.87], [-1.98, 5.64, 31.69], [-1.11, 1.07, 30.46], [-2.86, 1.06, 29.21], [-1.97, 5.64, 28.01], [-1.06, 1.08, 26.95], [-4.59, 1.07, 36.21], [-3.73, 2.59, 34.0], [-5.48, 2.59, 32.87], [-4.61, 1.07, 31.69], [-3.73, 2.59, 30.46], [-5.48, 2.58, 29.21], [-4.62, 1.06, 28.02], [-3.69, 2.56, 26.93], [-1.97, 2.6, 36.21], [-1.11, 4.12, 34.0], [-2.86, 4.12, 32.87], [-1.98, 2.59, 31.69], [-1.11, 4.12, 30.46], [-2.86, 4.11, 29.22], [-1.98, 2.58, 28.03], [-1.12, 4.1, 26.93], [-4.59, 4.12, 36.21], [-3.73, 5.64, 34.0], [-5.48, 5.64, 32.87], [-4.61, 4.12, 31.69], [-3.73, 5.64, 30.46], [-5.48, 5.63, 29.21], [-4.6, 4.1, 27.99], [-3.69, 5.65, 26.9]], "largest_force_eV_per_A": 0.023}, "notes_on_the_results": {"warnings": ["The joined cell has rearranged, moving an atom of Zn in BaZnOS by 1.3 Å, and another search could end elsewhere.", "The crystals have begun to react or mix, and the values include that. These atoms have lost at least half of their shortest bonds to their own crystal, and are bonded to the other: 1 Zn of BaZnOS (from O to Ti) and 1 S of BaZnOS (from Zn to Ti)."]}, "run_times": ["structure search with the learned potential PET-MAD and D3 (192 atoms): 257 s on 16 vCPUs (AMD EPYC).", "r²SCAN+rVV10 potentials and edges of a bulk crystal in our DFT code (8 atoms): 7 s on 16 vCPUs (Intel Xeon).", "HSE06 band edges of a bulk crystal in our DFT code (8 atoms): 10 s on 16 vCPUs (AMD EPYC).", "r²SCAN+rVV10 relaxation of a slab in our DFT code, 5 runs (96 to 192 atoms): 189 to 1,152 s each on 16 vCPUs (Intel Xeon).", "r²SCAN+rVV10 single point of a slab in our DFT code, 5 runs (96 to 192 atoms): 98 to 633 s each on 16 vCPUs (Intel Xeon)."]}